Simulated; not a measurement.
{"subject": "Diffusion of B along the coincidence interface of Rh(111) with N-terminated wurtzite AlN(000-1)", "series": ["Solutes and the host's own atoms diffusing along the coincidence interface of Rh(111) with N-terminated wurtzite AlN(000-1), in which the moving element changes", "Diffusion of B along interfaces of Rh (fcc), in which the liner or cap changes"], "method": "Plane-wave PAW r²SCAN, at a cutoff of 510 eV, with no spin–orbit coupling, zero-point energy, tunnelling or entropy. The periodic cell has 156 sites and one defect, 9.3 Å from its images. Its size is fixed, as are the atoms at its second interface, 15.3 Å away through the Rh and 10.3 Å on the other side. The perfect crystal's cell has 108 sites, and meshes that are about as dense. A learned potential proposed the defect's forms and the hops between them, some of several atoms at once, from 4.5 Å into the Rh, where heights are negative, to 1.0 Å beyond the interface. The guest wasn't tried on the sites of the AlN or inside that, where it may lie lower. An optimiser of ours then relaxed on r²SCAN's forces the forms that might be lowest, and the forms and saddles of the lowest routes, aiming at 0.03 eV/Å, on 6 k-points and with a Gaussian smearing of 0.25 eV. Those runs had no spin. Hops in which atoms pass from site to site in a ring round the cell were left out. Each relaxed hop was traced from end to end, in steps that move no atom by more than about 1 Å, so a short one may have no points but its ends and its top. No frequencies were calculated. Each energy is a single point on 30 k-points, with a search for lower electronic states, extrapolated from a smearing of 0.15 eV. There the program solves a few k-points and interpolates to the rest, and the search's trials take a coarser mesh. The other methods are such single points on r²SCAN's deciding structures, on 30 k-points, scaled to their own volume of Rh: PBEsol (480 eV, lengths × 0.9943) and RPBE (480 eV, lengths × 1.0142). Lengths, charges and moments are r²SCAN's. A route is a chain of hops that carries B on without end, at least partly along the named direction, and its migration barrier is its highest point over that defect's lowest form. Each activation energy counts from the lowest state in its own cell, so where the interface binds the mover it can have a higher one than the crystal and still carry more. An activation energy adds the cost of forming that defect from the lowest state of B in the same cell, with the host's atoms taken from or given to the perfect crystal. B was made to travel only as an interstitial.", "known_errors": "In random cases without a gap, a second search, twice as hard and on another potential, changed the easiest direction's value by 0.03 eV on average (2% of the mean value), and by over 0.1 eV in 4 of 32, and the other direction's by 0.02 eV on average (1% of the mean value), and by over 0.1 eV in 3 of 32. In tests, mostly of metals' grain boundaries, a new search in a cell of about twice the area changed the easiest direction's value by 0.15 eV on average (8% of the mean value), and by over 0.1 eV in 7 of 12, and the other direction's by 0.13 eV on average (6% of the mean value), and by over 0.1 eV in 3 of 11. One ordered boundary or interface at 0 K isn't a real one, which is more disordered and has many routes.", "lab_check": "This sort missed its lab check, of activation energies along wires' interfaces. Differences between liners or caps were off by 0.39 eV, or 128% of their measured size. Real liners and caps are often amorphous, and ours are crystals.", "clean_interface": {"method": "r²SCAN", "surface_cells_of_wire_and_partner": [4, 3], "angle_between_their_shortest_lattice_vectors_deg": 30.0, "wire_strain_percent": 0, "partner_principal_strains_percent": [-0.1, -0.1], "wire_thickness_A": 15.3, "partner_thickness_A": 10.3, "wire_atoms_in_a_full_layer": 12, "wire_atoms_added_at_the_interface": 0, "wires_outer_layers": [{"atoms": 12, "spacing_from_the_partners_first_layer_A": 2.05}], "pairs_across_the_interface": {"Rh-Al": {"shortest_A": 2.76, "within_3.16_A": {"pairs_per_nm2": 12.0, "mean_A": 2.76}}, "Rh-N": {"shortest_A": 2.16, "within_2.56_A": {"pairs_per_nm2": 12.0, "mean_A": 2.16}}}, "work_of_separation_J_m2": 3.17, "work_of_parting_one_layer_within_the_wire_J_m2": 4.23, "found_by": "learned potentials' searches over translations and the number of the wire's atoms, with the lowest forms relaxed in r²SCAN. The orientation and termination were chosen, and the interface was kept sharp."}, "in_the_perfect_crystal": [{"defect": "B on a site", "searched": {"PET-MAD": {"starts": 5, "forms": 1}, "r²SCAN": {"forms": 1}}, "forms": [{"form": "A", "B": {"neighbours_A": {"Rh": [2.03, 2.03, 2.03, 2.03]}, "next_atom_beyond_those_A": 2.49, "Voronoi_volume_A3": 12.1, "from_the_nearest_Rh_site_A": 1.3, "Bader_charge_e": 0.33}, "over_the_lowest_form_eV": {"r²SCAN": 0.0}}], "lowest_form_over_the_lowest_state_of_B_here_eV": {"r²SCAN": 1.23, "PBEsol": 1.35, "RPBE": 1.25}}, {"defect": "B as an interstitial", "searched": {"PET-MAD": {"starts": 23, "forms": 2, "paths": 8}, "r²SCAN": {"forms": 2, "paths": 1, "further_tops_looked_at": 4}}, "forms": [{"form": "A", "B": {"neighbours_A": {"Rh": [2.03, 2.03, 2.03, 2.03, 2.03, 2.03]}, "next_atom_beyond_those_A": 3.32, "Voronoi_volume_A3": 8.3, "Bader_charge_e": 0.31}, "over_the_lowest_form_eV": {"r²SCAN": 0.0}}], "lowest_form_over_the_lowest_state_of_B_here_eV": {"r²SCAN": 0.0, "PBEsol": 0.0, "RPBE": 0.0}, "main_hops": [{"hop": 1, "between_forms": ["A", "A"], "atoms_that_move_A": [["B", 2.69]], "B_at_the_top": {"neighbours_A": {"Rh": [1.88, 1.88, 1.88, 1.98]}, "next_atom_beyond_those_A": 2.97, "Voronoi_volume_A3": 10.0, "Bader_charge_e": 0.87}, "top_over_its_two_ends_eV": {"r²SCAN": [2.17, 2.17]}, "top_over_the_lowest_form_eV": {"r²SCAN": 2.17}}], "lowest_route_in_any_direction": {"hops_in_a_repeat": 1, "repeat_A": 2.69, "highest_hop": 1, "migration_barrier_eV": {"r²SCAN": 2.17, "PBEsol": 2.31, "RPBE": 2.04}}}], "at_the_interface": [{"defect": "B on a site", "searched": {"PET-MAD": {"starts": 20, "forms": 5}, "r²SCAN": {"forms": 2}}, "forms": [{"form": "A", "B": {"height_A": -1.54, "neighbours_A": {"Rh": [2.21, 2.21, 2.21, 2.29, 2.29, 2.29]}, "next_atom_beyond_those_A": 2.92, "Voronoi_volume_A3": 11.6, "from_the_nearest_Rh_site_A": 0.44, "Bader_charge_e": 0.2}, "over_the_lowest_form_eV": {"r²SCAN": 0.0}}], "lowest_form_over_the_lowest_state_of_B_here_eV": {"r²SCAN": 0.27, "PBEsol": 0.22, "RPBE": 0.3}}, {"defect": "B as an interstitial", "searched": {"PET-MAD": {"starts": 82, "forms": 12, "paths": 177}, "r²SCAN": {"forms": 4, "paths": 6, "further_tops_looked_at": 21}}, "forms": [{"form": "A", "B": {"height_A": -0.02, "neighbours_A": {"N": [1.41]}, "next_atom_beyond_those_A": 1.94, "Voronoi_volume_A3": 9.0, "Bader_charge_e": 1.13}, "over_the_lowest_form_eV": {"r²SCAN": 0.0}}, {"form": "B", "B": {"height_A": -2.03, "neighbours_A": {"Rh": [2.02, 2.02, 2.02, 2.06, 2.06, 2.06]}, "next_atom_beyond_those_A": 3.26, "Voronoi_volume_A3": 8.5, "Bader_charge_e": 0.32}, "over_the_lowest_form_eV": {"r²SCAN": 0.09}}, {"form": "C", "B": {"height_A": 0.05, "neighbours_A": {"N": [1.39]}, "next_atom_beyond_those_A": 1.92, "Voronoi_volume_A3": 9.1, "Bader_charge_e": 1.13}, "over_the_lowest_form_eV": {"r²SCAN": 0.19}}, {"form": "D", "B": {"height_A": 0.3, "neighbours_A": {"N": [1.58, 1.59]}, "next_atom_beyond_those_A": 2.0, "Voronoi_volume_A3": 7.4, "Bader_charge_e": 1.35}, "over_the_lowest_form_eV": {"r²SCAN": 1.41}}], "lowest_form_over_the_lowest_state_of_B_here_eV": {"r²SCAN": 0.0, "PBEsol": 0.0, "RPBE": 0.0}, "main_hops": [{"hop": 1, "between_forms": ["C", "A"], "atoms_that_move_A": [["B", 0.79]], "B_at_the_top": {"height_A": 0.05, "neighbours_A": {"N": [1.39]}, "next_atom_beyond_those_A": 1.92, "Voronoi_volume_A3": 9.1, "Bader_charge_e": 1.13}, "top": "Its higher end, as no barrier was found between the two.", "top_over_its_two_ends_eV": {"r²SCAN": [0.0, 0.19]}, "top_over_the_lowest_form_eV": {"r²SCAN": 0.19}}, {"hop": 2, "between_forms": ["C", "A"], "atoms_that_move_A": [["B", 2.33]], "B_at_the_top": {"height_A": 0.18, "neighbours_A": {"N": [1.47]}, "next_atom_beyond_those_A": 1.89, "Voronoi_volume_A3": 7.9, "Bader_charge_e": 1.24}, "top_over_its_two_ends_eV": {"r²SCAN": [1.26, 1.45]}, "top_over_the_lowest_form_eV": {"r²SCAN": 1.45}}, {"hop": 3, "between_forms": ["A", "D"], "atoms_that_move_A": [["B", 2.21]], "B_at_the_top": {"height_A": 0.18, "neighbours_A": {"N": [1.5]}, "next_atom_beyond_those_A": 1.92, "Voronoi_volume_A3": 7.7, "Bader_charge_e": 1.16}, "top_over_its_two_ends_eV": {"r²SCAN": [1.51, 0.1]}, "top_over_the_lowest_form_eV": {"r²SCAN": 1.51}}, {"hop": 4, "between_forms": ["C", "D"], "atoms_that_move_A": [["B", 2.01]], "B_at_the_top": {"height_A": 0.19, "neighbours_A": {"N": [1.5]}, "next_atom_beyond_those_A": 1.95, "Voronoi_volume_A3": 7.8, "Bader_charge_e": 1.17}, "top_over_its_two_ends_eV": {"r²SCAN": [1.36, 0.14]}, "top_over_the_lowest_form_eV": {"r²SCAN": 1.55}}], "lowest_route_along_[-101]": {"hops_in_a_repeat": 5, "repeat_A": {"[-101]": 2.69, "[1-21]": 4.65}, "highest_hop": 4, "migration_barrier_eV": {"r²SCAN": 1.55, "PBEsol": 1.32, "RPBE": 1.47}}, "lowest_route_along_[1-21]": {"hops_in_a_repeat": 5, "repeat_A": {"[-101]": 2.69, "[1-21]": 4.65}, "highest_hop": 4, "migration_barrier_eV": {"r²SCAN": 1.55, "PBEsol": 1.32, "RPBE": 1.47}}}], "result": {"in the perfect crystal": {"carried_in_r²SCAN_by": "B as an interstitial", "activation_energy_eV": {"r²SCAN": 2.17, "PBEsol": 2.31, "RPBE": 2.04}}, "along [-101]": {"carried_in_r²SCAN_by": "B as an interstitial", "activation_energy_eV": {"r²SCAN": 1.55, "PBEsol": 1.32, "RPBE": 1.47}}, "along [1-21]": {"carried_in_r²SCAN_by": "B as an interstitial", "activation_energy_eV": {"r²SCAN": 1.55, "PBEsol": 1.32, "RPBE": 1.47}}, "segregation_energy_eV_negative_if_bound": {"r²SCAN": -0.4, "PBEsol": -0.25, "RPBE": -0.35}, "easiest_top_over_the_lowest_state_in_the_perfect_crystal_eV": {"r²SCAN": 1.15, "PBEsol": 1.07, "RPBE": 1.12}, "easiest_direction_less_the_perfect_crystal_eV": {"r²SCAN": -0.62, "PBEsol": -0.99, "RPBE": -0.58}, "agreement": "The methods agree on the sign. In r²SCAN, PBEsol and RPBE the activation energy is lower along the interface. They span 0.41 eV, or 41% of the largest.", "with_the_segregation_energy_counted": {"about": "That difference plus the segregation energy is the change in the activation energy of the flux of B, while it's dilute and in equilibrium with the perfect crystal. A strongly bound one soon fills its sites, and then gains less.", "easiest_direction_less_the_perfect_crystal_eV": {"r²SCAN": -1.02, "PBEsol": -1.24, "RPBE": -0.93}, "agreement": "The methods agree on the sign. In r²SCAN, PBEsol and RPBE that flux has a lower activation energy along the interface. They span 0.31 eV, or 25% of the largest."}, "log10_rates": {"about": "The common logarithm of (kT/h) exp(−E/kT), per second, with that activation energy as E. The prefactor is assumed, and entropies and correlation are left out, so it may be off by a few powers of ten.", "at_100_C": {"easiest direction": {"r²SCAN": -8.0, "PBEsol": -4.9, "RPBE": -7.0, "spread": 3.1}, "perfect crystal": {"r²SCAN": -16.4, "PBEsol": -18.3, "RPBE": -14.7, "spread": 3.6}}, "at_400_C": {"easiest direction": {"r²SCAN": 1.5, "PBEsol": 3.3, "RPBE": 2.1, "spread": 1.8}, "perfect crystal": {"r²SCAN": -3.1, "PBEsol": -4.1, "RPBE": -2.1, "spread": 2.0}}}}, "structures": {"of": "B as an interstitial, at the interface, relaxed in r²SCAN", "cell_A": [[8.0621, 4.6546, 0.0], [-8.0621, 4.6546, 0.0], [0.0, 0.0, 25.6194]], "interface_at_z_A": 12.81, "symbols": "Rh Rh Rh Rh N N N Al Al Al Rh Rh Rh Rh N N N Al Al Al Rh Rh Rh Rh N N N Al Al Al Rh Rh Rh Rh Rh Rh Rh Rh Rh Rh Rh Rh Rh Rh Rh Rh Rh Rh Rh Rh Rh Rh Rh Rh N N N Al Al Al N N N Al Al Al N N N Al Al Al Rh Rh Rh Rh Rh Rh Rh Rh Rh Rh Rh Rh Rh Rh Rh Rh Rh Rh Rh Rh Rh Rh Rh Rh N N N Al Al Al N N N Al Al Al N N N Al Al Al Rh Rh Rh Rh Rh Rh Rh Rh Rh Rh Rh Rh Rh Rh Rh Rh Rh Rh Rh Rh Rh Rh Rh Rh N N N Al Al Al N N N Al Al Al N N N Al Al Al B", "lowest_form_A": [[0.9, 3.1, 24.29], [2.24, 0.77, 24.29], [4.92, 0.77, 24.29], [3.58, 3.1, 24.24], [1.8, 0.0, 21.26], [4.48, 1.54, 21.26], [1.78, 3.1, 21.26], [-0.02, 3.1, 21.89], [2.7, 4.63, 21.89], [2.7, 1.57, 21.89], [-1.79, 7.76, 24.29], [-0.45, 5.42, 24.29], [2.24, 5.43, 24.29], [0.9, 7.75, 24.24], [-0.89, 4.66, 21.26], [1.8, 6.2, 21.26], [-0.9, 7.75, 21.26], [-2.71, 7.75, 21.89], [0.01, 9.29, 21.89], [0.01, 6.22, 21.89], [3.59, 7.76, 24.29], [4.93, 5.42, 24.29], [7.61, 5.43, 24.29], [6.27, 7.75, 24.24], [4.48, 4.66, 21.26], [7.17, 6.2, 21.26], [4.47, 7.75, 21.26], [2.67, 7.75, 21.89], [5.39, 9.29, 21.89], [5.39, 6.22, 21.89], [2.23, 2.3, 0.83], [0.87, 4.64, 0.84], [-1.84, 4.64, 0.83], [-0.47, 2.34, 0.83], [3.55, 1.54, 3.01], [2.19, 3.85, 3.01], [-0.5, 3.87, 3.01], [0.85, 1.54, 3.01], [-0.52, 0.76, 5.2], [3.52, 3.08, 5.2], [0.83, 3.08, 5.2], [2.18, 0.76, 5.2], [-1.87, 4.63, 7.4], [-0.55, 2.31, 7.38], [2.15, 2.31, 7.37], [0.81, 4.63, 7.4], [-0.57, 3.88, 9.61], [0.77, 1.56, 9.5], [3.51, 1.53, 9.55], [2.11, 3.83, 9.55], [0.69, 3.06, 11.82], [2.0, 0.66, 11.51], [-0.52, 0.65, 11.79], [3.45, 3.15, 11.66], [0.11, 3.1, 13.87], [0.07, 0.04, 13.82], [2.84, 1.58, 14.15], [-0.82, 4.64, 14.38], [4.69, 1.58, 14.55], [1.86, 3.17, 14.46], [-0.84, 4.65, 16.3], [4.57, 1.57, 16.4], [1.84, 3.12, 16.35], [0.04, 3.11, 16.89], [2.74, 4.68, 16.9], [2.75, 1.56, 16.89], [0.03, 3.1, 18.79], [2.72, 4.66, 18.79], [2.72, 1.56, 18.79], [-0.86, 4.66, 19.37], [4.51, 1.55, 19.36], [1.82, 3.11, 19.36], [-0.46, 6.95, 0.83], [-1.82, 9.3, 0.85], [-4.52, 9.3, 0.83], [-3.15, 6.99, 0.83], [0.86, 6.19, 3.01], [-0.49, 8.51, 3.01], [-3.18, 8.52, 3.01], [-1.84, 6.19, 3.01], [-3.19, 5.41, 5.21], [0.83, 7.73, 5.2], [-1.85, 7.74, 5.2], [-0.52, 5.41, 5.2], [-4.55, 9.28, 7.38], [-3.21, 6.95, 7.39], [-0.54, 6.96, 7.39], [-1.87, 9.29, 7.4], [-3.21, 8.52, 9.56], [-1.9, 6.18, 9.62], [0.82, 6.16, 9.58], [-0.56, 8.48, 9.57], [-2.01, 7.73, 11.82], [-0.5, 5.49, 11.81], [-3.19, 5.31, 11.87], [0.78, 7.7, 11.67], [-2.57, 7.78, 13.9], [-2.63, 4.68, 13.89], [0.04, 6.2, 13.83], [-3.52, 9.32, 14.38], [1.85, 6.22, 14.37], [-0.8, 7.79, 14.38], [-3.54, 9.31, 16.29], [1.84, 6.22, 16.28], [-0.82, 7.77, 16.3], [-2.61, 7.79, 16.91], [0.05, 9.32, 16.89], [0.05, 6.21, 16.88], [-2.65, 7.77, 18.8], [0.03, 9.32, 18.78], [0.03, 6.21, 18.78], [-3.56, 9.32, 19.37], [1.82, 6.21, 19.37], [-0.86, 7.76, 19.37], [4.92, 6.96, 0.83], [3.56, 9.3, 0.85], [0.85, 9.29, 0.83], [2.22, 6.99, 0.83], [6.23, 6.19, 3.01], [4.88, 8.51, 3.01], [2.19, 8.52, 3.01], [3.54, 6.19, 3.01], [2.18, 5.4, 5.19], [6.2, 7.74, 5.2], [3.52, 7.73, 5.2], [4.86, 5.41, 5.2], [0.82, 9.28, 7.36], [2.15, 6.94, 7.38], [4.84, 6.96, 7.39], [3.51, 9.28, 7.39], [2.15, 8.46, 9.48], [3.5, 6.16, 9.6], [6.2, 6.17, 9.59], [4.81, 8.49, 9.59], [3.36, 7.72, 11.8], [4.88, 5.49, 11.78], [2.17, 5.32, 11.78], [6.15, 7.7, 11.7], [2.77, 7.78, 13.86], [2.74, 4.68, 13.82], [5.42, 6.21, 13.81], [1.84, 9.3, 14.42], [7.22, 6.22, 14.38], [4.54, 7.77, 14.39], [1.84, 9.31, 16.32], [7.21, 6.22, 16.29], [4.53, 7.76, 16.3], [2.74, 7.76, 16.88], [5.44, 9.3, 16.92], [5.42, 6.21, 16.88], [2.72, 7.76, 18.78], [5.41, 9.3, 18.8], [5.4, 6.21, 18.78], [1.82, 9.32, 19.36], [7.19, 6.21, 19.37], [4.5, 7.76, 19.37], [3.19, 1.51, 12.78]], "top_of_the_easiest_route_A": [[0.9, 3.1, 24.29], [2.24, 0.77, 24.29], [4.92, 0.77, 24.29], [3.58, 3.1, 24.24], [1.8, 0.0, 21.26], [4.48, 1.54, 21.26], [1.78, 3.1, 21.26], [-0.02, 3.1, 21.89], [2.7, 4.63, 21.89], [2.7, 1.57, 21.89], [-1.79, 7.76, 24.29], [-0.45, 5.42, 24.29], [2.24, 5.43, 24.29], [0.9, 7.75, 24.24], [-0.89, 4.66, 21.26], [1.8, 6.2, 21.26], [-0.9, 7.75, 21.26], [-2.71, 7.75, 21.89], [0.01, 9.29, 21.89], [0.01, 6.22, 21.89], [3.59, 7.76, 24.29], [4.93, 5.42, 24.29], [7.61, 5.43, 24.29], [6.27, 7.75, 24.24], [4.48, 4.66, 21.26], [7.17, 6.2, 21.26], [4.47, 7.75, 21.26], [2.67, 7.75, 21.89], [5.39, 9.29, 21.89], [5.39, 6.22, 21.89], [2.26, 2.29, 0.83], [0.9, 4.64, 0.84], [-1.8, 4.63, 0.83], [-0.44, 2.33, 0.84], [3.6, 1.52, 3.01], [2.25, 3.84, 3.01], [-0.44, 3.85, 3.02], [0.91, 1.52, 3.01], [-0.43, 0.74, 5.2], [3.6, 3.06, 5.2], [0.91, 3.06, 5.2], [2.26, 0.74, 5.2], [-1.77, 4.61, 7.38], [-0.43, 2.27, 7.39], [2.26, 2.28, 7.38], [0.92, 4.6, 7.41], [-0.44, 3.85, 9.58], [0.93, 1.5, 9.55], [3.66, 1.52, 9.51], [2.24, 3.79, 9.6], [0.82, 3.06, 11.88], [2.43, 0.63, 11.59], [-0.36, 0.61, 11.77], [3.62, 3.02, 11.65], [-0.02, 3.18, 13.92], [0.08, 0.17, 13.88], [2.46, 1.54, 13.96], [-0.96, 4.74, 14.38], [4.41, 1.6, 14.35], [1.74, 3.24, 14.5], [-0.93, 4.69, 16.29], [4.43, 1.59, 16.26], [1.77, 3.14, 16.36], [-0.03, 3.15, 16.9], [2.68, 4.69, 16.9], [2.66, 1.58, 16.91], [-0.02, 3.12, 18.79], [2.68, 4.67, 18.79], [2.68, 1.57, 18.79], [-0.91, 4.68, 19.37], [4.47, 1.56, 19.37], [1.78, 3.12, 19.37], [-0.43, 6.95, 0.83], [-1.78, 9.29, 0.85], [-4.49, 9.29, 0.83], [-3.12, 6.98, 0.84], [0.92, 6.18, 3.01], [-0.44, 8.5, 3.01], [-3.12, 8.51, 3.01], [-1.78, 6.18, 3.01], [-3.11, 5.39, 5.2], [0.92, 7.71, 5.2], [-1.77, 7.72, 5.2], [-0.43, 5.39, 5.2], [-4.45, 9.26, 7.39], [-3.1, 6.93, 7.37], [-0.43, 6.93, 7.38], [-1.77, 9.26, 7.41], [-3.11, 8.51, 9.58], [-1.76, 6.14, 9.6], [0.95, 6.12, 9.57], [-0.44, 8.44, 9.57], [-1.88, 7.69, 11.8], [-0.37, 5.48, 11.8], [-3.02, 5.27, 11.8], [0.95, 7.66, 11.65], [-2.69, 7.78, 13.83], [-2.76, 4.72, 13.86], [-0.02, 6.25, 13.83], [-3.6, 9.34, 14.38], [1.78, 6.23, 14.38], [-0.89, 7.82, 14.33], [-3.6, 9.33, 16.29], [1.77, 6.23, 16.3], [-0.9, 7.8, 16.25], [-2.7, 7.78, 16.86], [-0.03, 9.34, 16.91], [-0.02, 6.24, 16.87], [-2.7, 7.77, 18.76], [-0.01, 9.32, 18.79], [-0.01, 6.22, 18.77], [-3.59, 9.32, 19.37], [1.78, 6.21, 19.38], [-0.91, 7.77, 19.37], [4.95, 6.95, 0.83], [3.59, 9.29, 0.85], [0.88, 9.29, 0.83], [2.25, 6.98, 0.84], [6.29, 6.18, 3.02], [4.94, 8.5, 3.01], [2.25, 8.51, 3.02], [3.6, 6.18, 3.01], [2.26, 5.38, 5.2], [6.29, 7.72, 5.2], [3.6, 7.71, 5.2], [4.94, 5.39, 5.21], [0.92, 9.26, 7.37], [2.26, 6.92, 7.39], [4.95, 6.93, 7.39], [3.61, 9.26, 7.39], [2.24, 8.46, 9.51], [3.61, 6.14, 9.6], [6.34, 6.14, 9.58], [4.94, 8.45, 9.58], [3.52, 7.65, 11.8], [5.03, 5.45, 11.79], [2.34, 5.25, 11.81], [6.3, 7.68, 11.67], [2.71, 7.75, 13.85], [2.67, 4.7, 13.87], [5.37, 6.21, 13.83], [1.82, 9.19, 14.56], [7.12, 6.29, 14.44], [4.48, 7.77, 14.38], [1.78, 9.3, 16.39], [7.15, 6.24, 16.32], [4.47, 7.78, 16.3], [2.69, 7.75, 16.92], [5.34, 9.34, 16.87], [5.36, 6.22, 16.89], [2.68, 7.76, 18.8], [5.36, 9.33, 18.77], [5.36, 6.22, 18.78], [1.78, 9.32, 19.37], [7.16, 6.22, 19.37], [4.47, 7.77, 19.37], [1.31, 1.42, 13.0]]}, "run_times": ["search for forms and paths on the learned potential PET-MAD, 16 runs (108 to 157 atoms): 2 to 545 s each on 8 vCPUs (AMD EPYC, Intel Xeon).", "search for forms and paths on the learned potential PET-MAD, 2 runs (157 atoms): 106 to 1,745 s each on 16 vCPUs (AMD EPYC, Intel Xeon).", "force constants on the learned potential PET-MAD, from which DFT's optimiser starts, 8 runs (156 to 157 atoms): 47 to 106 s each on 8 vCPUs (AMD EPYC, Intel Xeon).", "r²SCAN relaxations of forms, paths and saddles in the DFT code, 11 runs (156 to 157 atoms): 15 to 155 s each on one H100.", "r²SCAN single point, with a search for lower electronic states, in the DFT code, 12 runs (108 to 157 atoms): 37 to 68 s each on one H100.", "PBEsol stresses of the perfect crystal, for its lattice, in the DFT code (1 atoms): 6 s on 16 vCPUs (AMD EPYC).", "PBEsol single point, with a search for lower electronic states, in the DFT code, 7 runs (108 to 157 atoms): 23 to 39 s each on one H100.", "RPBE stresses of the perfect crystal, for its lattice, in the DFT code (1 atoms): 5 s on 16 vCPUs (AMD EPYC).", "RPBE single point, with a search for lower electronic states, in the DFT code, 7 runs (108 to 157 atoms): 23 to 59 s each on one H100.", "r²SCAN single point, with a search for lower electronic states, in the DFT code (156 atoms): 51 s on one H200.", "PBEsol single point, with a search for lower electronic states, in the DFT code, 2 runs (108 to 156 atoms): 21 to 25 s each on one H200.", "RPBE single point, with a search for lower electronic states, in the DFT code, 2 runs (108 to 156 atoms): 22 to 27 s each on one H200.", "r²SCAN relaxations of forms, paths and saddles in the DFT code, 5 runs (108 to 109 atoms): 306 to 1,231 s each on 8 vCPUs (AMD EPYC, Intel Xeon)."]}